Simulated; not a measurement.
{"material": "C2/m Pt₃Si(11-1) on P-3m1 GeSb₄Te₇(0001)", "family": "metals on semiconductors and insulators", "design": {"substrate": "GeSb4Te7", "film": "Pt3Si", "fit": 1}, "method": "Our DFT code. r²SCAN+rVV10 with PAW at 480 eV and a dipole correction, on two stoichiometric slabs that meet at one interface, in vacuum. A metal's slab is about 12 Å thick, and another's about 18 to 22 Å, or less in the densest crystals. The learned potential PET-MAD, with D3, thins the strained film, relaxes each slab's far face, and searches the placings of a few stored endings. It moves a magnetic metal, and some other magnets, only as a whole, and those thin as a usual metal does. For up to three pairs of endings, DFT then relaxes up to 6 Å on each side of the interface, with the rest of the film rigid, and the same atoms of each slab alone. The values are those of the pair with the highest work of separation less the cost of its two cuts, which is the potential's less what the bare slabs gain in DFT. Band edges are the unstrained bulk crystals' in HSE06, plus spin–orbit shifts from r²SCAN in VASP where an element is as heavy as Cu (in a magnet, only with Se, Br, Te or I). They are lined up by the atoms' potentials in each slab's middle, and followed to the interface along any field there. Where a metal's carriers enter r²SCAN's own bands, they are read just behind the relaxed atoms. The crystals were relaxed once beforehand in VASP's r²SCAN+rVV10, and PET-MAD ranked their faces.", "check_against_measurements": {"summary": "The barriers were compared with published measurements on 249 pairs, whatever face was measured and with a pair's two barriers related by its measured gap, and were 0.45 eV off for electrons and 0.53 for holes (root mean square), with the largest misses on wide gaps. Their differences between two substrates under one metal beat predicting none, though for electrons only narrowly without the gaps of over 5 eV, but those between two metals on one substrate didn't: they were 0.44 eV off against 0.38, though 70% of those measured at 0.2 eV or more had the right sign. The works were compared with those of 62 pairs, mostly from liquid drops on ceramics or glass and then raised by 28% (the median by which the solid metals' calculated surface energies exceed their liquids' measured surface tensions), and were 0.76 J/m² too high on average, most of all on nitrides, SiC and diamond, and their differences were worse than predicting none (1.04 against 0.54 J/m²). The dipole is unchecked. Where two metals' barriers were calculated to differ by 0.65 eV or more, the measured difference was typically a third of that, so a ranking of metals is the calculation's, and may not hold in real contacts. The 25 electron barriers that were calculated at 0.6 eV or less, with 1.5 eV or more for holes, were 0.5 eV too low on average. About a fifth of the library was added after this comparison: most of its magnets, ordered alloys and semimetals, every crystal of over 24 atoms, and those with Pr, Nd or a noble gas. Eleven electron barriers with those metals, seven of them Cr's, were then 0.77 eV off, or 0.43 without Cr on BN, which was 2.2 eV too low. Three more were stopped unfinished.", "properties": {"electron barrier": {"bar": "missed, with an error in a change of substrate of 0.63 eV, against a bar of 0.40 and 1.31 for predicting no change", "least_change_taken_as_resolved": "0.65 eV"}, "hole barrier": {"bar": "missed, with an error in a change of substrate of 0.80 eV, against a bar of 0.40 and 1.71 for predicting no change", "least_change_taken_as_resolved": "0.8 eV"}}, "failed": {"a barrier's change between two metals on one substrate": "an error of 0.44 eV, against a bar of 0.40 and 0.38 for predicting no change", "work of separation": "an error in a change of 1.04 J/m², against a bar of 0.45 and 0.54 for predicting no change"}}, "known_limit": "Against measurements of liquid metals on crystals with a gap, this method's works of separation did worse than predicting no change. They are those of ideal, clean faces, and can be many times the measured ones, above all on diamond, SiC and nitrides.", "no_result": "The band edges of bulk GeSb₄Te₇ couldn't be calculated, so no DFT was run on the interface. The electrons did not reach self-consistency.", "run_times": ["r²SCAN+rVV10 potentials and edges of a bulk crystal in our DFT code (12 atoms): 17 s on 16 vCPUs (AMD EPYC).", "HSE06 band edges of a bulk crystal in our DFT code (12 atoms): 36 s on 16 vCPUs (AMD EPYC).", "a step, with no result: 393 s on 16 vCPUs (AMD EPYC).", "structure search with the learned potential PET-MAD and D3 (180 atoms): 547 s on 16 vCPUs (AMD EPYC)."]}